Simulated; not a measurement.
{"series": "Core-level shifts of N in bixbyite Sc₂O₃", "what_changes": "its site, its partner and the charge", "about": "These values are gathered from the members' own records, and the series may have further members that aren't given here. A pair of members is compared in the methods that have both. The methods disagree on it if two put it in opposite orders, each by more than any stated margin, and it's otherwise too close to tell if one is within that margin. Signs are counted likewise. A percentage is null where the mean size is within the margin. Agreement between methods doesn't show that they're right.", "quantities": [{"quantity": "its N 1s shift, against the line of N_O(-1) in the same crystal, in eV", "methods_and_checks": ["Each is a ΔSCF shift in VASP, with a whole core hole, on r²SCAN's structure in a cell of 160 sites, and is positive for a higher binding energy. A small v is a vacancy. This method missed its lab check: r²SCAN's shifts of hosts' atoms were a mean 56% off those measured for the same bonds at surfaces, at interfaces and in films, mostly too large at charged defects and too small at neutral ones, and its shifts of guests were 89% off. That of Si–H in silicon had the wrong sign, and no metal's line was checked."], "members": [{"member": "F_O–N_O(0)", "note": "The N has 4 Sc at 2.03 to 2.10 Å.", "r²SCAN": 0.35, "HSE06": 0.38, "PBEsol": 0.33}, {"member": "Mg_Sc–N_O(0)", "note": "The N has 1 O at 1.56 Å and 3 Sc at 2.04 to 2.24 Å. The site of Sc that holds Mg is of kind 2 of 2, which has 6 O at 2.08 to 2.16 Å in the perfect crystal.", "r²SCAN": 2.86, "HSE06": 2.98, "PBEsol": 2.67}, {"member": "N_O–H_i(0)", "note": "The N has 1 H at 1.03 Å, 4 Sc at 2.14 to 2.21 Å and 1 O at 2.76 Å.", "r²SCAN": 1.78, "HSE06": 1.86, "PBEsol": 1.59}, {"member": "N_O–Zr_Sc(-2)", "note": "The N has 3 Sc at 2.07 to 2.10 Å and 1 Zr at 2.10 Å. The site of Sc that holds Zr is of kind 2 of 2, which has 6 O at 2.08 to 2.16 Å in the perfect crystal.", "r²SCAN": 0.07, "HSE06": 0.07, "PBEsol": 0.07}, {"member": "N_O–Zr_Sc(0)", "note": "The N has 1 Zr at 2.02 Å and 3 Sc at 2.08 to 2.16 Å. The site of Sc that holds Zr is of kind 2 of 2, which has 6 O at 2.08 to 2.16 Å in the perfect crystal.", "r²SCAN": 0.64, "HSE06": 0.7, "PBEsol": 0.59}, {"member": "N_O–v_O(+1)", "note": "The N has 4 Sc at 1.99 to 2.29 Å.", "r²SCAN": 0.81, "HSE06": 0.85, "PBEsol": 0.75}, {"member": "N_O–v_O(-1)", "note": "The N has 4 Sc at 2.05 to 2.10 Å.", "r²SCAN": 0.01, "HSE06": 0.0, "PBEsol": 0.02}], "agreement": {"margin": 0.1, "all methods": {"on_each_member's_sign": {"agree": 5, "disagree": 0, "too_close_to_tell": 2}, "on_each_pair's_order": {"agree": 20, "disagree": 0, "too_close_to_tell": 1}}, "HSE06 against r²SCAN": {"on_each_member's_sign": {"agree": 5, "disagree": 0, "too_close_to_tell": 2}, "on_each_pair's_order": {"agree": 20, "disagree": 0, "too_close_to_tell": 1}, "mean_difference": 0.0457, "mean_absolute_difference_as_percent_of_the_mean_size": 5.2, "mean_absolute_difference_in_changes_between_members_as_percent_of_their_mean_size": 4.7}, "PBEsol against r²SCAN": {"on_each_member's_sign": {"agree": 5, "disagree": 0, "too_close_to_tell": 2}, "on_each_pair's_order": {"agree": 20, "disagree": 0, "too_close_to_tell": 1}, "mean_difference": -0.0714, "mean_absolute_difference_as_percent_of_the_mean_size": 8.0, "mean_absolute_difference_in_changes_between_members_as_percent_of_their_mean_size": 8.2}}}]}